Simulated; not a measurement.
{"formula": "Ti11PdP8", "space_group": "Pbam", "property": "orbital make-up of the electronic states", "method": {"name": "r²SCAN, with Löwdin's projections of the states", "program": "our DFT code", "known_error": "In our tests on 61 crystals, our DFT code and VASP agreed within 0.05 eV on a centre and 1 point on a share nine times in ten, but another choice of orbitals often changes a share by 10 to 60% of itself, and typically moves a centre by 0.1 eV, or by 0.3 for an early metal's d and 0.7 for a metal's p."}, "notes": ["Our DFT code projects the states on free atoms' orbitals, made orthogonal by Löwdin's method, and our own script averages over energy, so counts and shares are approximate.", "A shell's centre is the mean energy of the middle 80% of its filled states, over all its element's atoms, and its marks are the means around their 10% and 90% points. Its count includes its share of the bonds, so a formally empty shell has one too.", "Energies are from the Fermi level, and states are counted down to −12 eV, or −17 for Ti 3d and P 3p. A shell may have gaps between its marks, so its centre is a mean and needn't be a level. Weight in a distant band can pull a mark far out, and the centre too.", "Densities of states are of both spins, and are converged to about 5%, except beside narrow peaks and in dips. Those at the Fermi level are averaged over about 0.1 eV, so beside a steep edge they take in its tail.", "The rest of the states lies in shells that aren't named, such as most elements' outer s, or in no orbital, as between the atoms. Most metals' empty p shells aren't projected on, so their neighbours' counts and shares take in part of that weight."], "values": {"filled_shells": {"Ti 3d": {"electrons_per_atom": 3.0, "centre_eV": -2.21, "lower_mark_eV": -6.2, "upper_mark_eV": -0.3}, "Pd 4d": {"electrons_per_atom": 9.2, "centre_eV": -4.01, "lower_mark_eV": -5.7, "upper_mark_eV": -1.8}, "P 3p": {"electrons_per_atom": 3.9, "centre_eV": -4.12, "lower_mark_eV": -6.0, "upper_mark_eV": -2.4}}, "states_at_the_fermi_level_per_eV_per_atom": 0.56, "mean_states_per_eV_per_atom_in_ranges_from_the_fermi_level": {"−1.5 to 0 eV": 0.66, "−0.3 to 0 eV": 0.64, "0 to 0.3 eV": 0.7, "0 to 1.5 eV": 0.84}, "shares_at_the_fermi_level_percent": {"Ti 3d": 88, "P 3p": 4, "Pd 4d": 2, "the rest": 7}, "states_at_the_fermi_level_per_eV_per_atom_of_its_element": {"Ti 3d": 0.9, "Pd 4d": 0.23, "P 3p": 0.053}}, "structure": {"cell": {"a": 9.453, "b": 18.512, "c": 3.44}, "sites": [["Ti", "2a", 0, 0, 0], ["Ti", "4g", 0.0091, 0.2722, 0], ["Ti", "4g", 0.1461, 0.5897, 0], ["Ti", "4g", 0.1955, 0.4325, 0], ["Ti", "4h", 0.1007, 0.1467, 0.5], ["Ti", "4h", 0.2285, 0.8028, 0.5], ["Pd", "2d", 0, 0.5, 0.5], ["P", "4g", 0.082, 0.8672, 0], ["P", "4g", 0.2468, 0.2084, 0], ["P", "4h", 0.0431, 0.3692, 0.5], ["P", "4h", 0.2033, 0.0225, 0.5]], "relaxed_in": "r²SCAN", "starting_structure": "a guess, made by putting other elements into another crystal's structure, and relaxing or resizing it with learned potentials"}, "ground_state": {"method": "r²SCAN", "program": "our DFT code", "energy_above_hull_meV_per_atom": 7, "magnetic_order": "none"}, "notes_on_the_results": {"notes": ["Within 1.5 eV of the Fermi level the density of states, per eV and atom and averaged over about 0.1 eV, is highest (1.05) at +1.45 eV. Within 1.5 eV of the Fermi level it is lowest (0.40) at the lower end of that range."]}, "run_times": {"this_property": ["Our DFT code, r²SCAN single point with density of states (40 atoms, 120 k-points, 532-point k-mesh for the density of states): 4.9 min on 16 vCPUs (Intel Xeon)."]}}